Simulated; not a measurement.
{"formula": "La3CoC4", "space_group": "C2/m", "property": "Bader charges", "method": {"name": "r²SCAN, with Bader's analysis of the density", "program": "our DFT code", "known_error": "In our tests on over 100 crystals, our DFT code's and VASP's mean charges of an element differed by 0.01 e in the median, and by about 0.3 e at most, in perchlorates, where our DFT code's match a calculation with all the electrons."}, "notes": ["Sites are numbered by element in the order of the structure's list, and are given only where an element's atoms differ by 0.05 e or more.", "A Bader charge is not an oxidation state: in a salt it's usually smaller, and in an alloy it also counts how the atoms share the space.", "Our own script averages the atoms' charges, and gives any maximum of the density on a bond between two like atoms of a non-metal or metalloid to those atoms.", "Electrons between the atoms, as in an electride, count as an atom's unless the density has a maximum there."], "structure": {"cell": {"a": 16.515, "b": 3.831, "c": 4.35, "beta": 98.33}, "sites": [["La", "2a", 0, 0, 0], ["La", "4i", 0.1752, 0, 0.7175], ["Co", "2d", 0, 0.5, 0.5], ["C", "4i", 0.3346, 0, 0.7725], ["C", "4i", 0.4049, 0, 0.6549]], "relaxed_in": "r²SCAN", "starting_structure": "a guess, made by putting other elements into a known structure and scaling its cell"}, "values": {"mean_charges_e": {"La": 1.46, "Co": -0.24, "C": -1.03}, "charges_of_unlike_sites_e": {"La1": 1.41, "La2": 1.48}, "mean_basin_volumes_Å3": {"La": 21.8, "Co": 15.9, "C": 13.7}}, "ground_state": {"method": "r²SCAN", "program": "our DFT code", "energy_above_hull_meV_per_atom": 0, "magnetic_order": "none"}, "run_times": {"this_property": ["Our DFT code, r²SCAN single point with Bader charges (8 atoms, 675 k-points): 12 s on 16 vCPUs (Intel Xeon)."]}}